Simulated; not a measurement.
{"material": "P4/nmm WO₃(001) on I-42m Cu₂HgGeS₄(001)", "family": "junctions of semiconductors and insulators", "design": {"substrate": "Cu2HgGeS4", "film": "WO3", "fit": 1}, "method": "One abrupt interface between two stoichiometric slabs in vacuum, at 0 K, with the film strained to the substrate. Indices are on the axes of each space group's standard setting. Each crystal was relaxed beforehand in r²SCAN+rVV10 in VASP. The learned potential PET-MAD ranked its faces and endings, and with D3 chose the arrangement, and but for magnetic metals and some other magnets set the film's thinning and inner displacements and each slab's far face, which DFT holds as they are. r²SCAN+rVV10 in our DFT code (PAW, 480 eV, dipole correction) relaxed up to 6 Å on each side of the interface, and the same atoms of each slab alone, for up to three pairs of endings. The values are those of the pair with the highest work of separation less the cost of its two cuts, which is the potential's less what the bare slabs gain in DFT. Band edges are those of the unstrained bulk crystals in HSE06, plus any spin–orbit shift from r²SCAN in VASP, lined up by the atoms' potentials in each slab's middle, and followed to the interface along any field there.", "check_against_measurements": {"summary": "The valence offsets were compared with published measurements on 103 pairs, whatever face was measured, and the conduction offsets on 40, many of them derived from measured gaps. They were 0.91 and 0.93 eV off (root mean square). Half of the valence offsets were within 0.38 eV, but 19 missed by over 1 eV, and the worst by 3.9 eV. Sorted afterwards, those with a face that is said to be made neutral by a partly filled plane, or with a warning of a field, did no better than predicting no change, and those with a gap of over 6 eV were about 1.2 eV off. The work and the dipole are unchecked. About a fifth of the library was added after this comparison: most of its magnets, ordered alloys and semimetals, every crystal of over 24 atoms, and those with Pr, Nd or a noble gas.", "properties": {"valence offset": {"bar": "missed, with a mean error in a change of 0.92 eV, against a bar of 0.35 and 1.76 for predicting no change", "least_change_taken_as_resolved": "0.95 eV"}, "conduction offset": {"bar": "missed, with a mean error in a change of 0.70 eV, against a bar of 0.35 and 1.42 for predicting no change", "least_change_taken_as_resolved": "0.95 eV"}}}, "warnings": ["Spin–orbit coupling may close or invert Cu₂HgGeS₄'s gap, which these edges don't allow for, so they may be out by a few tenths of an eV.", "Nothing tests how far the two crystals would react in time, or whether this interface could be grown. Other faces, endings or oxygen contents can give very different values."], "caution": "Some of these results are doubtful; see the notes after them.", "substrate": {"formula": "Cu2HgGeS4", "space_group": "I-42m", "lattice_lengths_A": [5.491, 5.491, 10.44], "face": "(001)", "cells_in_the_ending": 1, "outer_planes_before_relaxing": "Cu, S₂ at 1.2 Å, HgGe at 2.6 Å (the cut goes through a plane of Cu₂, and leaves it partly filled, with Cu)", "on_the_relaxed_bare_face": "each element's outermost atom lies at a depth of 0.0 Å for Cu, 0.1 Å for S, 1.5 Å for Hg and 1.6 Å for Ge", "hse06_gap_eV": 1.08, "r2scan_rvv10_gap_without_spin_orbit_coupling_eV": 0.31, "spin_orbit_coupling_included": true, "bare_ionisation_energy_eV": 5.49, "bare_electron_affinity_eV": 4.41}, "film": {"formula": "WO3", "space_group": "P4/nmm", "lattice_lengths_A": [5.302, 5.302, 3.92], "face": "(001)", "cells_in_the_ending": 1, "outer_planes_before_relaxing": "O, WO₄ at 2.0 Å, W at 2.3 Å (the cut goes through a plane of O₂, and leaves it partly filled, with O)", "on_the_relaxed_bare_face": "each element's outermost atom lies at a depth of 0.0 Å for O and 1.7 Å for W", "note": "The lattice lengths are the unstrained crystal's, and the bare levels the strained film's.", "hse06_gap_eV": 1.66, "r2scan_rvv10_gap_without_spin_orbit_coupling_eV": 0.94, "spin_orbit_coupling_included": true, "bare_ionisation_energy_eV": 8.58, "bare_electron_affinity_eV": 6.92}, "fit": "1 cell of WO₃(001) on 1 of Cu₂HgGeS₄(001), with [100] along [100], in 30.2 Å² and 88 atoms; the film is strained by +3.6% and +3.6% in the plane and −2.8% along its normal", "values": {"valence_offset_eV": -2.22, "conduction_offset_eV": -1.64, "work_of_separation_J_per_m2": 0.46, "shortest_distance_across_A": 2.01, "interface_dipole_eV": 0.87, "alignment": "a broken gap (type III), with the lower conduction edge in WO₃ and the higher valence edge in Cu₂HgGeS₄"}, "standard_errors": {"valence_offset_eV": 0.2, "conduction_offset_eV": 0.2, "interface_dipole_eV": 0.2}, "definitions": {"valence_offset_eV": "The film's valence edge less the substrate's.", "conduction_offset_eV": "The film's conduction edge less the substrate's.", "work_of_separation_J_per_m2": "The energy to part the interface into two relaxed slabs, with the film still strained.", "shortest_distance_across_A": "The shortest distance between an atom of the substrate and one of the film.", "interface_dipole_eV": "How far joining raises the film's levels against the substrate's, from where a common vacuum level puts them.", "standard_errors": "Rough allowances for tied endings, a field in a slab, charge in r²SCAN's bands or a semimetal's gap on the k-mesh. They aren't statistical, and leave out the method's own error."}, "search": ["the learned potential PET-MAD, with D3's dispersion, relaxed 32 placings, and has a work of separation of 0.58 J/m² for this one", "Cu₂HgGeS₄ ends, before relaxing and in one cell of its face, in Cu, S₂ at 1.2 Å, HgGe at 2.6 Å (the cut goes through a plane of Cu₂, and leaves it partly filled, with Cu)", "WO₃ ends, before relaxing and in one cell of its face, in O, WO₄ at 2.0 Å, W at 2.3 Å (the cut goes through a plane of O₂, and leaves it partly filled, with O)"], "other_endings": [], "bonding": "shortest distance across 2.01 Å (O–Cu, the film's atom first); contacts within 1.17 times their covalent radii and 0.7 Å of both atoms' shortest: O–Cu 3.3 per nm² at 2.01 Å", "structure": {"cell_A": [[5.491, 0.0, 0.0], [0.0, 5.491, 0.0], [0.0, 0.0, 61.44]], "symbols": "Cu S S Hg Ge S S Cu Cu S S Hg Ge S S Cu Cu S S Hg Ge S S Cu Cu S S Hg Ge S S Cu Cu S S Hg Ge S S Cu O W O O O O W O O W O O O O W O O W O O O O W O O W O O O O W O O W O O O O W O O W O O O O W O", "substrate_atoms": 40, "positions_from_the_learned_potential_A": [[0.0, 2.76, 6.51], [3.84, 1.44, 6.64], [1.67, 4.07, 6.64], [5.49, 5.49, 7.98], [2.75, 2.75, 8.11], [1.49, 1.5, 9.5], [4.0, 3.99, 9.5], [2.75, 5.49, 10.67], [0.0, 2.74, 10.69], [1.24, 4.26, 11.88], [4.26, 1.24, 11.88], [2.75, 2.75, 13.29], [0.0, 0.0, 13.29], [4.26, 4.26, 14.7], [1.24, 1.24, 14.7], [0.0, 2.75, 15.9], [2.75, 0.0, 15.9], [3.98, 1.51, 17.1], [1.51, 3.98, 17.1], [0.0, 0.0, 18.51], [2.75, 2.75, 18.51], [1.51, 1.51, 19.92], [3.98, 3.98, 19.92], [2.75, 0.0, 21.12], [0.0, 2.75, 21.12], [1.24, 4.26, 22.32], [4.26, 1.24, 22.32], [2.75, 2.75, 23.73], [0.0, 0.0, 23.73], [4.26, 4.26, 25.14], [1.24, 1.24, 25.14], [5.48, 2.74, 26.34], [2.75, 0.0, 26.36], [4.01, 1.49, 27.52], [1.48, 3.99, 27.5], [0.03, 5.45, 29.09], [2.74, 2.74, 28.9], [1.64, 1.46, 30.35], [3.83, 4.06, 30.33], [5.27, 2.5, 30.76], [1.77, 3.82, 54.93], [1.77, 3.53, 53.26], [0.37, 2.33, 53.14], [3.17, 2.33, 53.14], [3.19, 5.16, 53.03], [0.36, 5.16, 53.03], [4.52, 0.84, 52.75], [1.77, 3.7, 51.07], [4.51, 1.02, 51.01], [1.73, 3.45, 49.3], [0.4, 2.3, 49.14], [3.08, 2.25, 49.12], [3.16, 5.02, 49.13], [0.36, 5.01, 49.13], [4.48, 0.7, 48.98], [1.77, 3.68, 47.27], [4.5, 0.95, 47.2], [1.73, 3.45, 45.48], [0.4, 2.3, 45.33], [3.08, 2.25, 45.31], [3.16, 5.02, 45.32], [0.36, 5.01, 45.32], [4.48, 0.7, 45.17], [1.77, 3.68, 43.46], [4.5, 0.95, 43.39], [1.73, 3.45, 41.67], [0.4, 2.3, 41.52], [3.08, 2.25, 41.5], [3.16, 5.02, 41.51], [0.36, 5.01, 41.51], [4.48, 0.7, 41.36], [1.77, 3.68, 39.65], [4.5, 0.95, 39.58], [1.73, 3.45, 37.86], [0.4, 2.3, 37.71], [3.08, 2.25, 37.69], [3.16, 5.02, 37.7], [0.36, 5.01, 37.7], [4.5, 0.69, 37.55], [1.76, 3.78, 35.82], [4.53, 0.93, 35.73], [1.78, 3.55, 34.1], [0.44, 2.38, 33.82], [3.11, 2.38, 33.86], [3.12, 5.04, 33.71], [0.42, 5.04, 33.7], [4.51, 0.75, 33.69], [4.5, 1.13, 31.99]], "relaxed_positions_A": [[0.0, 2.76, 6.51], [3.84, 1.44, 6.64], [1.67, 4.07, 6.64], [5.49, 5.49, 7.98], [2.75, 2.75, 8.11], [1.49, 1.5, 9.5], [4.0, 3.99, 9.5], [2.75, 5.49, 10.67], [0.0, 2.74, 10.69], [1.24, 4.26, 11.88], [4.26, 1.24, 11.88], [2.75, 2.75, 13.29], [0.0, 0.0, 13.29], [4.26, 4.26, 14.7], [1.24, 1.24, 14.7], [0.0, 2.75, 15.9], [2.75, 0.0, 15.9], [3.98, 1.51, 17.1], [1.51, 3.98, 17.1], [0.0, 0.0, 18.51], [2.75, 2.75, 18.51], [1.51, 1.51, 19.92], [3.98, 3.98, 19.92], [2.75, 0.0, 21.12], [0.0, 2.75, 21.12], [1.24, 4.26, 22.32], [4.26, 1.24, 22.32], [2.75, 2.75, 23.73], [0.0, 0.0, 23.73], [4.26, 4.26, 25.14], [1.24, 1.24, 25.14], [5.49, 2.75, 26.35], [2.75, 0.0, 26.36], [3.99, 1.51, 27.52], [1.48, 4.0, 27.53], [0.03, 5.52, 29.06], [2.75, 2.77, 28.93], [1.68, 1.46, 30.39], [3.87, 4.06, 30.35], [5.31, 2.49, 30.77], [1.76, 3.79, 54.92], [1.77, 3.5, 53.26], [0.36, 2.3, 53.13], [3.17, 2.3, 53.14], [3.18, 5.13, 53.02], [0.36, 5.13, 53.02], [4.51, 0.81, 52.74], [1.76, 3.67, 51.06], [4.51, 0.99, 51.01], [1.73, 3.42, 49.29], [0.39, 2.27, 49.13], [3.08, 2.22, 49.11], [3.16, 4.99, 49.12], [0.35, 4.98, 49.12], [4.48, 0.67, 48.97], [1.76, 3.65, 47.26], [4.49, 0.92, 47.19], [1.73, 3.42, 45.48], [0.39, 2.27, 45.32], [3.08, 2.22, 45.3], [3.16, 4.99, 45.31], [0.35, 4.98, 45.31], [4.48, 0.67, 45.16], [1.76, 3.65, 43.45], [4.49, 0.92, 43.38], [1.73, 3.42, 41.67], [0.39, 2.27, 41.51], [3.08, 2.22, 41.49], [3.16, 4.99, 41.5], [0.35, 4.98, 41.5], [4.48, 0.67, 41.35], [1.76, 3.65, 39.64], [4.49, 0.92, 39.57], [1.73, 3.42, 37.86], [0.39, 2.27, 37.7], [3.08, 2.22, 37.68], [3.16, 4.99, 37.69], [0.35, 4.98, 37.69], [4.49, 0.67, 37.54], [1.75, 3.74, 35.84], [4.52, 0.91, 35.75], [1.78, 3.54, 34.1], [0.44, 2.36, 33.85], [3.11, 2.36, 33.88], [3.12, 5.03, 33.73], [0.43, 5.03, 33.7], [4.52, 0.74, 33.68], [4.5, 1.11, 31.99]], "largest_force_eV_per_A": 0.029}, "notes_on_the_results": {"known_limit": "Our DFT code often warns that a k-mesh, which is shifted off Γ, lacks the crystal's symmetry. For 107 bulk crystals with that warning, the HSE06 gaps were within 0.1 eV of VASP's. Its effect on the slabs is untested. ", "warnings": ["Cu₂HgGeS₄'s bare levels, and so the dipole, are those of its partly filled plane, and may be far from a real surface's. So may the line-up, where the crystals hardly bond.", "The slab of WO₃ carries a field, by which its levels are put 0.13 eV lower at the interface than in its middle. The values are less sure for that.", "WO₃'s bare levels, and so the dipole, are those of its partly filled plane, and may be far from a real surface's. So may the line-up, where the crystals hardly bond.", "In r²SCAN's narrower gaps the two crystals' bands overlap, so charge that passes between them may make the offsets too small."]}, "run_times": ["structure search with the learned potential PET-MAD and D3 (88 atoms): 260 s on 16 vCPUs (AMD EPYC).", "r²SCAN+rVV10 potentials and edges of a bulk crystal in our DFT code, 2 runs (8 atoms): 6 to 8 s each on 16 vCPUs (AMD EPYC, Intel Xeon).", "HSE06 band edges of a bulk crystal in our DFT code, 2 runs (8 atoms): 5 to 14 s each on 16 vCPUs (AMD EPYC).", "r²SCAN+rVV10 relaxation of a slab in our DFT code, 3 runs (40 to 88 atoms): 53 to 567 s each on 16 vCPUs (AMD EPYC).", "r²SCAN+rVV10 single point of a slab in our DFT code, 3 runs (40 to 88 atoms): 31 to 110 s each on 16 vCPUs (AMD EPYC)."]}